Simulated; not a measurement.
{"formula": "RaTe3", "space_group": "P-42_1m", "property": "effective masses", "method": {"name": "r²SCAN+rVV10 without spin–orbit coupling or phonons, as the bare bands' conductivity masses, averaged over each edge's carriers at 300 K", "program": "The DFT code and BoltzTraP2 26.3.1", "known_error": "In our tests against HSE06 with spin–orbit coupling, r²SCAN's mean masses were 8% off for the electrons of 12 semiconductors and 13% off for the holes of nine, which were mostly too light."}, "notes": ["A carrier's mass is the harmonic mean over directions.", "The distance to the next band is the least at one k-point, among the states within 0.1 eV of the edge.", "Spin–orbit coupling on its heavy atoms can change the masses markedly.", "Spin–orbit coupling splits a degenerate valence top, and can make the holes' density-of-states mass lighter.", "The remaining notes are on the crystal's structure and ground state.", "Nearly all the compounds of Ra from which the hull is built are copies of like elements' compounds, so a missing competing phase is likelier than usual.", "Without spin–orbit coupling, a narrow gap in r²SCAN+rVV10 of a compound of Sb, Te, Hg or Tl can be too wide as well as too narrow.", "With spin–orbit coupling a gap in r²SCAN+rVV10 is usually too narrow, so it needn't be nearer the real one than the gap without."], "structure": {"cell": {"a": 8.083, "c": 4.51}, "sites": [["Ra", "2a", 0, 0, 0], ["Te", "2c", 0, 0.5, 0.1283], ["Te", "4e", 0.1975, 0.6975, 0.4957]], "relaxed_in": "r²SCAN+rVV10", "starting_structure": "a guess, made by putting other elements into another crystal's structure, with its cell estimated from like compounds, by learned potentials and a fit to DFT's volumes"}, "values": {"electron_mass_mₑ": 0.69, "electron_masses_by_direction_mₑ": {"in the ab plane": 0.53, "along c": 1.9}, "electron_density_of_states_mass_mₑ": 1.0, "effective_density_of_conduction_states_at_300_K_per_cm3": 2.5e+19, "conduction_bottom_at": "Γ", "distance_to_the_next_conduction_band_eV": 0.25, "hole_mass_mₑ": 1.9, "hole_masses_by_direction_mₑ": {"in the ab plane": 1.6, "along c": 2.8}, "hole_density_of_states_mass_mₑ": 6.8, "effective_density_of_valence_states_at_300_K_per_cm3": 4.4e+20, "valence_top_at": "Γ", "distance_to_the_next_valence_band_eV": 0.0}, "ground_state": {"method": "r²SCAN+rVV10", "program": "dft", "energy_above_hull_meV_per_atom": 0, "magnetic_order": "none"}, "notes_on_the_results": {"notes": ["Two bands meet at the valence top, to within 5 meV."]}, "run_times": {"this_property": ["r²SCAN+rVV10 single point with band energies, 2 runs (8 atoms, 45 k-points): 25 s (bands at 1 k-point) and 67 s (bands at 30 k-points) on 4 vCPUs (Intel Xeon).", "r²SCAN+rVV10 single point with band energies, 5 runs (8 atoms, 45 k-points): from 16 s (bands at 144 k-points) to 1.8 min (bands at 320 k-points) on 16 vCPUs, summing to 5.9 min.", "BoltzTraP2, band interpolation and Boltzmann transport (8 atoms, 5 bands, 592 irreducible k-points): 18 s on 4 vCPUs (Intel Xeon).", "Together these used 1.7 vCPU-hours."]}}